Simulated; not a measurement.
{"material": "amorphous Si₇₃Y₁₅Al₁₂ oxynitride with 35% N", "family": "silicate, aluminate and oxynitride glasses", "design": {"Al": 12, "Mg": 0, "Sr": 0, "La": 0, "Y": 15, "Sc": 0, "Ta": 0, "Ti": 0, "nitrogen": 35}, "nominal_atomic_percent": {"Si": 28.21, "Y": 5.8, "Al": 4.64, "O": 39.88, "N": 21.47}, "method": "One small cell of this glass, which a learned potential quenched from the melt. r²SCAN in the DFT code relaxed the atoms without spin, in a cell whose volume the potential had set, and HSE06 was run on the result. A gap lies between a cell's highest filled and lowest empty levels at Γ, so tail and defect states count. The formation energy is from the elements' crystals and O₂ and N₂ molecules, with no correction. The quench is many orders of magnitude faster than any real melt's, and the glass has no hydrogen or pores, so a deposited film may be denser or lighter. This composition may crystallise, unmix or lose nitrogen when it is really melted.", "check_against_measurements": "None of these values has been checked against measurements.", "atoms_in_the_cell": {"Al": 4, "N": 18, "O": 33, "Si": 24, "Y": 4}, "shows_crystalline_order": false, "formation_energy_ev_per_atom": -2.318, "r2scan_gap_ev": 3.943, "hse06_gap_ev": 4.881, "relaxation": {"converged": true, "steps": 9, "energy_change_ev": -0.134, "largest_force_left_ev_per_angstrom": 0.032}, "structure_from_the_learned_potential": {"cubic_cell_side_angstrom": 10.169, "positions_angstrom": {"Al": [[0.239, 1.551, 10.034], [8.657, 0.817, 7.388], [9.073, 4.198, 7.191], [5.434, 0.364, 2.139]], "N": [[2.047, 5.57, 4.762], [4.213, 2.974, 9.12], [1.293, 0.425, 3.558], [3.773, 7.445, 6.208], [7.54, 0.022, 8.695], [9.138, 1.956, 4.083], [2.133, 9.39, 8.283], [8.601, 4.711, 5.431], [4.025, 3.45, 4.286], [6.463, 9.807, 0.768], [5.508, 5.24, 9.437], [2.716, 4.053, 6.925], [7.424, 7.324, 9.972], [4.095, 4.559, 1.573], [2.466, 7.894, 3.48], [7.694, 5.49, 7.806], [5.846, 7.889, 8.184], [3.681, 9.941, 2.154]], "O": [[5.831, 1.741, 5.576], [6.83, 3.485, 3.867], [0.546, 5.663, 1.321], [6.583, 0.046, 3.576], [8.411, 2.613, 7.505], [1.639, 6.802, 7.668], [2.379, 8.133, 0.654], [4.563, 6.181, 3.869], [7.165, 2.361, 0.018], [5.933, 4.275, 6.164], [10.158, 3.098, 0.588], [10.105, 0.633, 8.478], [4.527, 7.351, 1.64], [1.65, 8.888, 5.837], [1.62, 2.153, 8.739], [2.661, 5.158, 9.376], [5.56, 9.341, 5.828], [0.48, 1.028, 6.207], [0.062, 8.494, 9.876], [5.153, 2.067, 2.269], [1.493, 0.407, 0.678], [9.217, 4.355, 2.905], [10.04, 8.429, 4.035], [6.497, 5.831, 2.171], [8.417, 5.19, 0.593], [9.023, 0.718, 0.866], [2.57, 2.362, 2.113], [7.993, 0.144, 5.876], [6.497, 6.856, 5.764], [2.954, 1.362, 6.983], [8.579, 7.431, 2.261], [0.311, 4.784, 8.073], [1.409, 2.985, 4.723]], "Si": [[3.24, 6.752, 4.637], [8.461, 3.492, 4.138], [3.29, 8.311, 1.987], [2.41, 8.153, 7.076], [1.458, 0.78, 7.602], [1.371, 9.012, 4.253], [0.512, 1.649, 4.651], [6.505, 6.38, 8.811], [5.425, 7.896, 6.517], [6.533, 0.296, 5.224], [4.093, 4.492, 9.943], [5.603, 3.217, 4.91], [1.527, 9.111, 9.88], [4.901, 5.908, 2.291], [2.316, 0.774, 2.164], [6.72, 8.877, 9.417], [7.557, 0.819, 0.066], [2.584, 4.015, 5.168], [7.644, 6.539, 1.325], [3.037, 2.669, 7.985], [1.923, 5.185, 7.92], [9.69, 4.396, 1.324], [3.979, 3.115, 2.534], [7.168, 5.427, 6.14]], "Y": [[9.733, 6.548, 9.431], [8.71, 9.831, 2.849], [6.372, 3.306, 8.517], [0.242, 6.301, 3.465]]}}, "structure_relaxed_by_dft": {"cubic_cell_side_angstrom": 10.169, "positions_angstrom": {"Al": [[0.232, 1.562, 10.031], [8.64, 0.816, 7.406], [9.066, 4.195, 7.191], [5.446, 0.363, 2.152]], "N": [[2.055, 5.573, 4.751], [4.2, 2.947, 9.158], [1.377, 0.453, 3.605], [3.761, 7.469, 6.207], [7.512, 0.062, 8.707], [9.169, 1.956, 4.076], [2.124, 9.4, 8.267], [8.59, 4.707, 5.432], [4.036, 3.455, 4.283], [6.521, 9.811, 0.817], [5.469, 5.244, 9.397], [2.739, 4.053, 6.937], [7.425, 7.327, 9.982], [4.103, 4.548, 1.575], [2.485, 7.905, 3.484], [7.684, 5.494, 7.804], [5.869, 7.899, 8.19], [3.696, 9.942, 2.119]], "O": [[5.853, 1.744, 5.576], [6.85, 3.47, 3.855], [0.557, 5.654, 1.328], [6.589, 0.039, 3.598], [8.421, 2.611, 7.512], [1.647, 6.813, 7.712], [2.353, 8.134, 0.656], [4.56, 6.187, 3.873], [7.151, 2.386, 0.05], [5.943, 4.265, 6.145], [10.152, 3.118, 0.568], [10.108, 0.622, 8.479], [4.508, 7.335, 1.619], [1.545, 8.769, 5.831], [1.608, 2.149, 8.728], [2.635, 5.138, 9.39], [5.533, 9.36, 5.84], [0.51, 1.016, 6.2], [0.052, 8.471, 9.855], [5.174, 2.065, 2.291], [1.479, 0.407, 0.68], [9.232, 4.365, 2.91], [10.056, 8.471, 3.939], [6.481, 5.842, 2.176], [8.419, 5.188, 0.608], [9.022, 0.732, 0.846], [2.582, 2.364, 2.112], [7.986, 0.131, 5.907], [6.465, 6.856, 5.77], [2.967, 1.373, 6.984], [8.575, 7.412, 2.264], [0.319, 4.793, 8.048], [1.411, 3.005, 4.751]], "Si": [[3.242, 6.762, 4.641], [8.471, 3.484, 4.131], [3.286, 8.317, 1.971], [2.39, 8.156, 7.079], [1.46, 0.801, 7.598], [1.379, 9.021, 4.243], [0.536, 1.654, 4.651], [6.501, 6.378, 8.821], [5.416, 7.913, 6.527], [6.541, 0.296, 5.243], [4.076, 4.477, 9.944], [5.624, 3.207, 4.895], [1.505, 9.114, 9.868], [4.881, 5.906, 2.298], [2.337, 0.776, 2.169], [6.734, 8.889, 9.421], [7.545, 0.853, 0.072], [2.597, 4.02, 5.187], [7.64, 6.524, 1.319], [3.049, 2.657, 8.0], [1.935, 5.186, 7.921], [9.692, 4.397, 1.335], [3.994, 3.111, 2.541], [7.157, 5.431, 6.14]], "Y": [[9.746, 6.532, 9.413], [8.634, 9.746, 2.74], [6.362, 3.301, 8.513], [0.245, 6.32, 3.449]]}}, "run_times": ["a learned potential's quench at 7 K/ps in LAMMPS, 4 melts to a run, 4 runs (401 atoms): 5,337 to 6,026 s each on 4 vCPUs (AMD EPYC).", "a learned potential's quench of 6 small cells in LAMMPS (80 atoms): 319 s on 4 vCPUs (AMD EPYC).", "r²SCAN relaxation, 6 runs (80 to 83 atoms): 37 to 76 s each on 16 vCPUs (AMD EPYC, Intel Xeon).", "r²SCAN single point, 6 runs (80 to 83 atoms): 7 to 17 s each on 16 vCPUs (Intel Xeon).", "HSE06 single point, 6 runs (80 to 83 atoms): 14 to 36 s each on 16 vCPUs (AMD EPYC, Intel Xeon)."]}